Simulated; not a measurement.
{"material": "R-3m CaCN₂(01-12) on I-42m Zr₃GeO₈(001)", "family": "junctions of semiconductors and insulators", "design": {"substrate": "Zr3GeO8", "film": "CaCN2", "fit": 1}, "method": "One abrupt interface between two stoichiometric slabs in vacuum, at 0 K, with the film strained to the substrate. Indices are on the axes of each space group's standard setting. Each crystal was relaxed beforehand in r²SCAN+rVV10 in VASP. The learned potential PET-MAD ranked its faces and endings, and with D3 chose the arrangement, and but for magnetic metals and some other magnets set the film's thinning and inner displacements and each slab's far face, which DFT holds as they are. r²SCAN+rVV10 in our DFT code (PAW, 480 eV, dipole correction) relaxed up to 6 Å on each side of the interface, and the same atoms of each slab alone, for up to three pairs of endings. The values are those of the pair with the highest work of separation less the cost of its two cuts, which is the potential's less what the bare slabs gain in DFT. Band edges are those of the unstrained bulk crystals in HSE06, plus any spin–orbit shift from r²SCAN in VASP, lined up by the atoms' potentials in each slab's middle, and followed to the interface along any field there.", "check_against_measurements": {"summary": "The valence offsets were compared with published measurements on 103 pairs, whatever face was measured, and the conduction offsets on 40, many of them derived from measured gaps. They were 0.91 and 0.93 eV off (root mean square). Half of the valence offsets were within 0.38 eV, but 19 missed by over 1 eV, and the worst by 3.9 eV. Sorted afterwards, those with a face that is said to be made neutral by a partly filled plane, or with a warning of a field, did no better than predicting no change, and those with a gap of over 6 eV were about 1.2 eV off. The work and the dipole are unchecked. About a fifth of the library was added after this comparison: most of its magnets, ordered alloys and semimetals, every crystal of over 24 atoms, and those with Pr, Nd or a noble gas.", "properties": {"valence offset": {"bar": "missed, with a mean error in a change of 0.92 eV, against a bar of 0.35 and 1.76 for predicting no change", "least_change_taken_as_resolved": "0.95 eV"}, "conduction offset": {"bar": "missed, with a mean error in a change of 0.70 eV, against a bar of 0.35 and 1.42 for predicting no change", "least_change_taken_as_resolved": "0.95 eV"}}}, "known_limit": "Our DFT code often warns that a k-mesh, which is shifted off Γ, lacks the crystal's symmetry. For 107 bulk crystals with that warning, the HSE06 gaps were within 0.1 eV of VASP's. Its effect on the slabs is untested.", "warnings": ["Nothing tests how far the two crystals would react in time, or whether this interface could be grown. Other faces, endings or oxygen contents can give very different values."], "substrate": {"formula": "Zr3GeO8", "space_group": "I-42m", "lattice_lengths_A": [5.009, 5.009, 10.454], "face": "(001)", "cells_in_the_ending": 1, "outer_planes_before_relaxing": "O₂, Zr₂ at 1.0 Å, O₂ at 1.9 Å, O₂ at 2.6 Å", "on_the_relaxed_bare_face": "each element's outermost atom lies at a depth of 0.0 Å for O, 0.9 Å for Zr and 3.6 Å for Ge", "hse06_gap_eV": 5.72, "r2scan_rvv10_gap_without_spin_orbit_coupling_eV": 4.58, "spin_orbit_coupling_included": true, "bare_ionisation_energy_eV": 8.78, "bare_electron_affinity_eV": 3.07}, "film": {"formula": "CaCN2", "space_group": "R-3m", "lattice_lengths_A": [3.667, 3.667, 14.834], "face": "(01-12)", "cells_in_the_ending": 1, "outer_planes_before_relaxing": "N, CaC at 0.5 Å, N at 1.0 Å, N at 2.9 Å", "on_the_relaxed_bare_face": "each element's outermost atom lies at a depth of 0.0 Å for N, 0.5 Å for C and 0.5 Å for Ca", "note": "The lattice lengths are the unstrained crystal's, and the bare levels the strained film's.", "hse06_gap_eV": 4.85, "r2scan_rvv10_gap_without_spin_orbit_coupling_eV": 3.92, "spin_orbit_coupling_included": false, "bare_ionisation_energy_eV": 5.58, "bare_electron_affinity_eV": 0.73}, "fit": "4 cells of CaCN₂(01-12) on 3 of Zr₃GeO₈(001), with [2-1-10] along [110], in 75.3 Å² and 256 atoms; the film is strained by −1.2% and −3.4% in the plane and +3.5% along its normal", "values": {"valence_offset_eV": 2.06, "conduction_offset_eV": 1.2, "work_of_separation_J_per_m2": 1.09, "shortest_distance_across_A": 2.24, "interface_dipole_eV": -1.14, "alignment": "staggered (type II), with the lower conduction edge in Zr₃GeO₈ and the higher valence edge in CaCN₂"}, "standard_errors": {}, "definitions": {"valence_offset_eV": "The film's valence edge less the substrate's.", "conduction_offset_eV": "The film's conduction edge less the substrate's.", "work_of_separation_J_per_m2": "The energy to part the interface into two relaxed slabs, with the film still strained.", "shortest_distance_across_A": "The shortest distance between an atom of the substrate and one of the film.", "interface_dipole_eV": "How far joining raises the film's levels against the substrate's, from where a common vacuum level puts them."}, "search": ["the learned potential PET-MAD, with D3's dispersion, relaxed 32 placings of 2 pairs of endings, and has a work of separation of 1.09 J/m² for this one", "Zr₃GeO₈ ends, before relaxing and in one cell of its face, in O₂, Zr₂ at 1.0 Å, O₂ at 1.9 Å, O₂ at 2.6 Å", "CaCN₂ ends, before relaxing and in one cell of its face, in N, CaC at 0.5 Å, N at 1.0 Å, N at 2.9 Å"], "other_endings": ["in the same DFT with Zr₃GeO₈ ending in O₂, ZrGe at 0.9 Å, O₂ at 1.9 Å, O₂ at 2.6 Å, which ranks 0.22 J/m² behind: valence offset +2.08 eV, conduction offset +1.22 eV, dipole −0.99 eV and work of separation 0.88 J/m², with a bare ionisation energy of 8.66 eV for Zr₃GeO₈ and N–Ge nearest across (its joined cell's furthest atom, of N, moved 0.82 Å)"], "bonding": "shortest distance across 2.24 Å (Ca–O, the film's atom first); contacts within 1.17 times their covalent radii and 0.7 Å of both atoms' shortest: Ca–O 8.0 per nm² at 2.24–2.57 Å, N–Zr 6.6 per nm² at 2.43–2.82 Å, C–Zr 2.7 per nm² at 2.86–2.87 Å", "structure": {"cell_A": [[5.009, 5.009, 0.0], [-10.018, 5.009, 0.0], [0.0, 0.0, 53.76]], "symbols": "O O Zr Ge O O O O Zr Zr O O O O Zr Ge O O O O Zr Zr O O O O Zr Ge O O O O Zr Zr O O O O Zr Ge O O O O Zr Zr O O O O Zr Ge O O O O Zr Zr O O O O Zr Ge O O O O Zr Zr O O O O Zr Ge O O O O Zr Zr O O O O Zr Ge O O O O Zr Zr O O O O Zr Ge O O O O Zr Zr O O O O Zr Ge O O O O Zr Zr O O O O Zr Ge O O O O Zr Zr O O O O Zr Ge O O O O Zr Zr O O N Ca C N N Ca C N N Ca C N N Ca C N N Ca C N N Ca C N N Ca C N N Ca C N N Ca C N N Ca C N N Ca C N N Ca C N N Ca C N N Ca C N N Ca C N N Ca C N N Ca C N N Ca C N N Ca C N N Ca C N N Ca C N N Ca C N N Ca C N N Ca C N N Ca C N N Ca C N N Ca C N N Ca C N", "substrate_atoms": 144, "positions_from_the_learned_potential_A": [[-6.36, 3.67, 6.53], [-3.68, 6.35, 6.53], [-5.01, 5.01, 7.47], [-2.51, 7.51, 7.24], [-1.43, 6.43, 8.2], [-3.59, 8.59, 8.2], [-4.05, 5.97, 9.13], [-5.98, 4.04, 9.13], [-5.01, 7.52, 10.02], [-2.51, 5.01, 10.02], [-1.53, 6.54, 10.95], [-3.48, 8.49, 10.95], [-3.94, 6.08, 11.71], [-6.08, 3.94, 11.71], [-2.5, 7.51, 12.65], [-5.01, 5.01, 12.65], [-3.94, 8.95, 13.59], [-1.07, 6.08, 13.59], [-6.53, 3.49, 14.31], [-3.49, 6.53, 14.31], [-2.5, 5.01, 15.26], [-5.01, 7.51, 15.26], [-4.02, 9.03, 16.22], [-0.99, 5.99, 16.22], [-6.44, 3.57, 16.94], [-3.57, 6.44, 16.94], [-5.01, 5.01, 17.88], [-2.5, 7.51, 17.88], [-1.44, 6.44, 18.82], [-3.57, 8.58, 18.82], [-4.02, 5.99, 19.54], [-5.99, 4.02, 19.54], [-5.01, 7.51, 20.49], [-2.5, 5.01, 20.49], [-1.5, 6.52, 21.46], [-3.46, 8.47, 21.41], [-3.92, 6.07, 22.19], [-6.08, 3.93, 22.2], [-2.5, 7.52, 23.11], [-5.0, 5.01, 23.1], [-3.97, 8.86, 23.92], [-1.02, 6.1, 24.04], [-6.53, 3.54, 24.88], [-3.46, 6.47, 24.8], [-2.52, 4.97, 25.73], [-4.97, 7.6, 25.55], [-4.0, 8.98, 26.56], [-1.3, 6.3, 26.67], [3.66, 3.67, 6.53], [1.33, 1.34, 6.53], [5.0, 5.01, 7.47], [2.5, 2.51, 7.24], [-6.44, 6.43, 8.2], [1.42, 3.58, 8.2], [0.96, 0.97, 9.13], [4.04, 4.04, 9.13], [-0.0, 2.51, 10.02], [-7.52, 5.01, 10.02], [-6.54, 6.54, 10.95], [1.53, 3.48, 10.95], [1.07, 1.07, 11.71], [-6.08, 8.95, 11.71], [2.5, 2.5, 12.65], [0.0, 0.0, 12.65], [1.07, 3.94, 13.59], [-6.08, 6.08, 13.59], [3.49, 3.49, 14.31], [1.52, 1.52, 14.31], [-7.51, 5.01, 15.26], [-0.0, 2.5, 15.26], [0.99, 4.02, 16.22], [-5.99, 5.99, 16.22], [3.57, 3.57, 16.94], [1.44, 1.44, 16.94], [0.0, 0.0, 17.88], [2.5, 2.5, 17.88], [-6.44, 6.44, 18.82], [1.44, 3.57, 18.82], [0.99, 0.99, 19.54], [4.02, 4.02, 19.54], [-0.0, 2.5, 20.49], [-7.51, 5.01, 20.49], [-6.53, 6.53, 21.46], [1.5, 3.5, 21.47], [-8.94, 6.07, 22.18], [3.92, 3.96, 22.15], [2.49, 2.49, 23.12], [4.99, 5.01, 23.09], [1.01, 3.92, 24.1], [-6.05, 6.09, 24.03], [3.49, 3.58, 24.71], [-8.5, 6.45, 24.83], [-7.43, 5.08, 25.85], [-0.02, 2.47, 25.75], [1.49, 3.48, 26.72], [-6.22, 6.51, 26.64], [-1.35, 3.67, 6.53], [1.33, 6.35, 6.53], [-0.01, 5.01, 7.47], [-2.51, 2.51, 7.24], [-1.43, 1.42, 8.2], [-3.59, 3.58, 8.2], [0.96, 5.97, 9.13], [-0.97, 4.04, 9.13], [-5.01, 2.51, 10.02], [2.5, 5.01, 10.02], [-1.53, 1.53, 10.95], [-3.48, 3.48, 10.95], [1.07, 6.08, 11.71], [-1.07, 3.94, 11.71], [-2.5, 2.5, 12.65], [-0.0, 5.01, 12.65], [-3.94, 3.94, 13.59], [-1.07, 1.07, 13.59], [-1.52, 3.49, 14.31], [1.52, 6.53, 14.31], [2.5, 5.01, 15.26], [0.0, 7.51, 15.26], [-4.02, 4.02, 16.22], [-0.99, 0.99, 16.22], [-1.44, 3.57, 16.94], [1.44, 6.44, 16.94], [-0.0, 5.01, 17.88], [-2.5, 2.5, 17.88], [-1.44, 1.44, 18.82], [-3.57, 3.57, 18.82], [0.99, 5.99, 19.54], [-0.99, 4.02, 19.54], [0.0, 7.51, 20.49], [2.5, 5.01, 20.49], [-1.53, 1.53, 21.44], [-3.49, 3.48, 21.45], [1.1, 6.07, 22.21], [-1.09, 3.94, 22.21], [-2.49, 2.49, 23.11], [0.01, 5.0, 23.11], [-3.95, 3.91, 24.03], [-1.03, 1.13, 24.01], [-1.53, 3.49, 24.84], [1.53, 6.5, 24.84], [2.48, 4.98, 25.79], [-0.0, 7.49, 25.67], [-4.04, 3.98, 26.66], [-0.93, 0.89, 26.66], [1.61, 6.02, 47.23], [-1.12, 1.23, 46.69], [0.81, 6.82, 46.77], [3.75, 3.86, 46.29], [-1.32, 1.43, 44.31], [3.54, 4.08, 43.81], [-2.09, 2.2, 43.75], [-0.37, 5.47, 43.2], [3.25, 4.42, 41.4], [-3.19, 3.24, 40.79], [2.45, 5.12, 40.79], [1.66, 5.82, 40.18], [-3.39, 3.55, 38.38], [1.44, 6.13, 37.76], [-0.43, 0.49, 37.77], [1.28, 3.7, 37.16], [1.24, 6.43, 35.36], [-1.44, 1.5, 34.74], [0.44, 7.13, 34.75], [3.4, 4.08, 34.14], [-1.74, 1.75, 32.36], [3.15, 4.4, 31.72], [-2.52, 2.51, 31.8], [-0.76, 5.79, 31.25], [2.78, 4.77, 29.32], [-3.47, 3.45, 28.81], [2.08, 5.48, 28.61], [1.4, 6.17, 27.84], [-4.66, 7.27, 47.23], [-2.37, 7.49, 46.69], [-5.45, 8.07, 46.77], [-2.51, 5.12, 46.29], [-2.57, 7.69, 44.31], [-2.72, 5.33, 43.81], [-3.35, 8.46, 43.75], [-6.63, 6.72, 43.2], [-3.01, 5.67, 41.4], [-4.44, 9.5, 40.79], [-3.81, 6.37, 40.79], [-4.6, 7.08, 40.18], [-4.65, 9.81, 38.38], [-4.82, 7.38, 37.76], [-1.68, 6.75, 37.77], [-4.98, 4.95, 37.16], [-5.03, 7.68, 35.36], [-2.69, 7.76, 34.74], [-5.82, 8.38, 34.75], [-2.86, 5.33, 34.14], [-3.02, 8.04, 32.3], [-3.16, 5.66, 31.72], [-3.78, 8.84, 31.74], [-7.1, 7.06, 31.18], [-3.22, 5.75, 29.26], [-4.8, 9.83, 28.65], [-4.08, 6.64, 29.09], [-4.91, 7.5, 28.96], [-0.9, 3.52, 47.23], [1.39, 3.73, 46.69], [-1.7, 4.31, 46.77], [1.25, 1.36, 46.29], [1.18, 3.94, 44.31], [1.04, 1.57, 43.81], [0.41, 4.7, 43.75], [-2.87, 2.97, 43.2], [0.74, 1.92, 41.4], [-0.68, 5.75, 40.79], [-0.05, 2.62, 40.79], [-0.85, 3.32, 40.18], [-0.89, 6.05, 38.38], [-1.06, 3.62, 37.76], [2.07, 3.0, 37.77], [-1.23, 1.19, 37.16], [-1.27, 3.93, 35.36], [1.06, 4.0, 34.74], [-2.06, 4.63, 34.75], [0.9, 1.57, 34.14], [0.8, 4.27, 32.36], [0.6, 1.93, 31.72], [0.02, 5.04, 31.82], [-3.29, 3.27, 31.22], [0.25, 2.27, 29.29], [-0.9, 5.9, 28.84], [-0.47, 2.93, 28.57], [-1.19, 3.59, 27.79], [-7.16, 4.77, 47.23], [-4.88, 4.99, 46.69], [-7.96, 5.56, 46.77], [-5.01, 2.61, 46.29], [-5.08, 5.19, 44.31], [-5.22, 2.82, 43.81], [-5.85, 5.96, 43.75], [-4.12, 9.23, 43.2], [-5.52, 3.17, 41.4], [-6.94, 7.0, 40.79], [-6.31, 3.87, 40.79], [-7.11, 4.57, 40.18], [-7.15, 7.3, 38.38], [-7.32, 4.87, 37.76], [-4.19, 4.25, 37.77], [-2.48, 7.46, 37.16], [-7.53, 5.18, 35.36], [-5.2, 5.25, 34.74], [-8.32, 5.88, 34.75], [-5.36, 2.83, 34.14], [-5.52, 5.54, 32.29], [-5.67, 3.16, 31.74], [-6.31, 6.3, 31.73], [-4.52, 9.64, 31.19], [-5.85, 3.29, 29.28], [-7.27, 7.35, 28.65], [-6.63, 4.12, 28.81], [-7.4, 4.94, 28.33]], "relaxed_positions_A": [[-6.36, 3.67, 6.53], [-3.68, 6.35, 6.53], [-5.01, 5.01, 7.47], [-2.51, 7.51, 7.24], [-1.43, 6.43, 8.2], [-3.59, 8.59, 8.2], [-4.05, 5.97, 9.13], [-5.98, 4.04, 9.13], [-5.01, 7.52, 10.02], [-2.51, 5.01, 10.02], [-1.53, 6.54, 10.95], [-3.48, 8.49, 10.95], [-3.94, 6.08, 11.71], [-6.08, 3.94, 11.71], [-2.5, 7.51, 12.65], [-5.01, 5.01, 12.65], [-3.94, 8.95, 13.59], [-1.07, 6.08, 13.59], [-6.53, 3.49, 14.31], [-3.49, 6.53, 14.31], [-2.5, 5.01, 15.26], [-5.01, 7.51, 15.26], [-4.02, 9.03, 16.22], [-0.99, 5.99, 16.22], [-6.44, 3.57, 16.94], [-3.57, 6.44, 16.94], [-5.01, 5.01, 17.88], [-2.5, 7.51, 17.88], [-1.44, 6.44, 18.82], [-3.57, 8.58, 18.82], [-4.02, 5.99, 19.54], [-5.99, 4.02, 19.54], [-5.01, 7.51, 20.49], [-2.5, 5.01, 20.49], [-1.5, 6.51, 21.45], [-3.45, 8.46, 21.4], [-3.91, 6.06, 22.19], [-6.07, 3.93, 22.2], [-2.49, 7.51, 23.12], [-4.99, 5.0, 23.11], [-3.97, 8.85, 23.9], [-1.02, 6.1, 24.05], [-6.53, 3.54, 24.89], [-3.46, 6.47, 24.81], [-2.51, 4.97, 25.75], [-4.97, 7.61, 25.55], [-4.02, 9.02, 26.54], [-1.31, 6.32, 26.67], [3.66, 3.67, 6.53], [1.33, 1.34, 6.53], [5.0, 5.01, 7.47], [2.5, 2.51, 7.24], [-6.44, 6.43, 8.2], [1.42, 3.58, 8.2], [0.96, 0.97, 9.13], [4.04, 4.04, 9.13], [-0.0, 2.51, 10.02], [-7.52, 5.01, 10.02], [-6.54, 6.54, 10.95], [1.53, 3.48, 10.95], [1.07, 1.07, 11.71], [-6.08, 8.95, 11.71], [2.5, 2.5, 12.65], [0.0, 0.0, 12.65], [1.07, 3.94, 13.59], [-6.08, 6.08, 13.59], [3.49, 3.49, 14.31], [1.52, 1.52, 14.31], [-7.51, 5.01, 15.26], [0.0, 2.5, 15.26], [0.99, 4.02, 16.22], [-5.99, 5.99, 16.22], [3.57, 3.57, 16.94], [1.44, 1.44, 16.94], [0.0, 0.0, 17.88], [2.5, 2.5, 17.88], [-6.44, 6.44, 18.82], [1.44, 3.57, 18.82], [0.99, 0.99, 19.54], [4.02, 4.02, 19.54], [0.0, 2.5, 20.49], [-7.51, 5.01, 20.49], [-6.52, 6.52, 21.45], [1.5, 3.49, 21.47], [-8.94, 6.06, 22.17], [3.92, 3.96, 22.13], [2.5, 2.49, 23.13], [4.99, 5.01, 23.09], [1.02, 3.91, 24.09], [-6.04, 6.09, 24.03], [3.5, 3.59, 24.69], [-8.5, 6.44, 24.82], [-7.42, 5.09, 25.86], [-0.01, 2.47, 25.74], [1.49, 3.47, 26.7], [-6.26, 6.57, 26.62], [-1.35, 3.67, 6.53], [1.33, 6.35, 6.53], [-0.01, 5.01, 7.47], [-2.51, 2.51, 7.24], [-1.43, 1.42, 8.2], [-3.59, 3.58, 8.2], [0.96, 5.97, 9.13], [-0.97, 4.04, 9.13], [-5.01, 2.51, 10.02], [2.5, 5.01, 10.02], [-1.53, 1.53, 10.95], [-3.48, 3.48, 10.95], [1.07, 6.08, 11.71], [-1.07, 3.94, 11.71], [-2.5, 2.5, 12.65], [0.0, 5.01, 12.65], [-3.94, 3.94, 13.59], [-1.07, 1.07, 13.59], [-1.52, 3.49, 14.31], [1.52, 6.53, 14.31], [2.5, 5.01, 15.26], [0.0, 7.51, 15.26], [-4.02, 4.02, 16.22], [-0.99, 0.99, 16.22], [-1.44, 3.57, 16.94], [1.44, 6.44, 16.94], [0.0, 5.01, 17.88], [-2.5, 2.5, 17.88], [-1.44, 1.44, 18.82], [-3.57, 3.57, 18.82], [0.99, 5.99, 19.54], [-0.99, 4.02, 19.54], [0.0, 7.51, 20.49], [2.5, 5.01, 20.49], [-1.53, 1.53, 21.42], [-3.49, 3.48, 21.43], [1.1, 6.06, 22.2], [-1.08, 3.94, 22.2], [-2.49, 2.49, 23.11], [0.01, 5.0, 23.11], [-3.94, 3.9, 24.02], [-1.03, 1.14, 23.99], [-1.53, 3.49, 24.84], [1.54, 6.5, 24.83], [2.48, 4.98, 25.78], [0.01, 7.48, 25.68], [-4.05, 3.99, 26.65], [-0.93, 0.89, 26.64], [1.6, 6.03, 47.17], [-1.12, 1.24, 46.63], [0.81, 6.83, 46.71], [3.75, 3.88, 46.23], [-1.32, 1.44, 44.25], [3.54, 4.09, 43.75], [-2.1, 2.21, 43.69], [-0.37, 5.48, 43.14], [3.25, 4.43, 41.34], [-3.19, 3.25, 40.72], [2.45, 5.13, 40.73], [1.66, 5.84, 40.12], [-3.4, 3.56, 38.32], [1.44, 6.14, 37.7], [-0.43, 0.5, 37.71], [1.28, 3.71, 37.1], [1.23, 6.44, 35.3], [-1.44, 1.51, 34.68], [0.44, 7.14, 34.68], [3.4, 4.09, 34.07], [-1.75, 1.76, 32.3], [3.15, 4.4, 31.68], [-2.53, 2.52, 31.75], [-0.77, 5.81, 31.22], [2.76, 4.8, 29.26], [-3.49, 3.47, 28.8], [2.06, 5.51, 28.56], [1.37, 6.19, 27.79], [-4.66, 7.29, 47.17], [-2.37, 7.5, 46.63], [-5.45, 8.08, 46.71], [-2.51, 5.13, 46.23], [-2.57, 7.7, 44.25], [-2.72, 5.34, 43.75], [-3.35, 8.47, 43.69], [-6.63, 6.74, 43.14], [-3.02, 5.68, 41.34], [-4.44, 9.52, 40.72], [-3.81, 6.39, 40.73], [-4.61, 7.09, 40.12], [-4.65, 9.82, 38.32], [-4.82, 7.39, 37.7], [-1.69, 6.77, 37.71], [-4.99, 4.96, 37.1], [-5.03, 7.69, 35.3], [-2.69, 7.77, 34.68], [-5.82, 8.4, 34.68], [-2.86, 5.34, 34.07], [-3.03, 8.05, 32.25], [-3.16, 5.68, 31.69], [-3.78, 8.86, 31.69], [-7.11, 7.07, 31.13], [-3.24, 5.77, 29.23], [-4.8, 9.85, 28.64], [-4.09, 6.66, 29.06], [-4.92, 7.53, 28.93], [-0.9, 3.53, 47.17], [1.38, 3.75, 46.63], [-1.7, 4.32, 46.71], [1.25, 1.37, 46.23], [1.18, 3.95, 44.25], [1.04, 1.58, 43.75], [0.41, 4.72, 43.69], [-2.87, 2.98, 43.14], [0.74, 1.93, 41.34], [-0.68, 5.76, 40.72], [-0.05, 2.63, 40.73], [-0.85, 3.33, 40.12], [-0.89, 6.06, 38.32], [-1.06, 3.63, 37.7], [2.07, 3.01, 37.71], [-1.23, 1.21, 37.1], [-1.27, 3.94, 35.3], [1.06, 4.01, 34.68], [-2.06, 4.64, 34.68], [0.9, 1.59, 34.07], [0.8, 4.28, 32.31], [0.6, 1.94, 31.68], [0.01, 5.05, 31.77], [-3.3, 3.28, 31.18], [0.24, 2.29, 29.24], [-0.91, 5.91, 28.83], [-0.5, 2.96, 28.52], [-1.21, 3.62, 27.75], [-7.16, 4.78, 47.17], [-4.88, 5.0, 46.63], [-7.96, 5.58, 46.71], [-5.01, 2.62, 46.23], [-5.08, 5.2, 44.25], [-5.22, 2.84, 43.75], [-5.85, 5.97, 43.69], [-4.13, 9.24, 43.14], [-5.52, 3.18, 41.34], [-6.94, 7.01, 40.72], [-6.31, 3.88, 40.73], [-7.11, 4.58, 40.12], [-7.15, 7.32, 38.32], [-7.32, 4.89, 37.7], [-4.19, 4.26, 37.71], [-2.48, 7.47, 37.1], [-7.53, 5.19, 35.3], [-5.2, 5.26, 34.68], [-8.33, 5.89, 34.68], [-5.36, 2.84, 34.07], [-5.53, 5.55, 32.24], [-5.68, 3.18, 31.71], [-6.32, 6.31, 31.68], [-4.53, 9.66, 31.14], [-5.86, 3.3, 29.26], [-7.27, 7.36, 28.65], [-6.63, 4.13, 28.78], [-7.39, 4.95, 28.29]], "largest_force_eV_per_A": 0.049}, "run_times": ["structure search with the learned potential PET-MAD and D3 (256 atoms): 714 s on 16 vCPUs (AMD EPYC).", "r²SCAN+rVV10 potentials and edges of a bulk crystal in our DFT code, 2 runs (4 to 12 atoms): 5 to 9 s each on 16 vCPUs (AMD EPYC, Intel Xeon).", "HSE06 band edges of a bulk crystal in our DFT code, 2 runs (4 to 12 atoms): 8 to 13 s each on 16 vCPUs (AMD EPYC, Intel Xeon).", "r²SCAN+rVV10 relaxation of a slab in our DFT code, 5 runs (112 to 256 atoms): 137 to 1,276 s each on 16 vCPUs (Intel Xeon).", "r²SCAN+rVV10 single point of a slab in our DFT code, 5 runs (112 to 256 atoms): 42 to 312 s each on 16 vCPUs (Intel Xeon)."]}